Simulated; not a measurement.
{"material": "P-3m1 BaMg₂As₂(0001) on I4/mmm Sr₂ZnN₂(001)", "family": "junctions of semiconductors and insulators", "design": {"substrate": "Sr2ZnN2", "film": "BaMg2As2", "fit": 1}, "method": "One abrupt interface between two stoichiometric slabs in vacuum, at 0 K, with the film strained to the substrate. Indices are on the axes of each space group's standard setting. Each crystal was relaxed beforehand in r²SCAN+rVV10 in VASP. The learned potential PET-MAD ranked its faces and endings, and with D3 chose the arrangement, and but for magnetic metals and some other magnets set the film's thinning and inner displacements and each slab's far face, which DFT holds as they are. r²SCAN+rVV10 in our DFT code (PAW, 480 eV, dipole correction) relaxed up to 6 Å on each side of the interface, and the same atoms of each slab alone, for up to three pairs of endings. The values are those of the pair with the highest work of separation less the cost of its two cuts, which is the potential's less what the bare slabs gain in DFT. Band edges are those of the unstrained bulk crystals in HSE06, plus any spin–orbit shift from r²SCAN in VASP, lined up by the atoms' potentials in each slab's middle, and followed to the interface along any field there.", "check_against_measurements": {"summary": "The valence offsets were compared with published measurements on 103 pairs, whatever face was measured, and the conduction offsets on 40, many of them derived from measured gaps. They were 0.91 and 0.93 eV off (root mean square). Half of the valence offsets were within 0.38 eV, but 19 missed by over 1 eV, and the worst by 3.9 eV. Sorted afterwards, those with a face that is said to be made neutral by a partly filled plane, or with a warning of a field, did no better than predicting no change, and those with a gap of over 6 eV were about 1.2 eV off. The work and the dipole are unchecked. About a fifth of the library was added after this comparison: most of its magnets, ordered alloys and semimetals, every crystal of over 24 atoms, and those with Pr, Nd or a noble gas.", "properties": {"valence offset": {"bar": "missed, with a mean error in a change of 0.92 eV, against a bar of 0.35 and 1.76 for predicting no change", "least_change_taken_as_resolved": "0.95 eV"}, "conduction offset": {"bar": "missed, with a mean error in a change of 0.70 eV, against a bar of 0.35 and 1.42 for predicting no change", "least_change_taken_as_resolved": "0.95 eV"}}}, "known_limit": "Our DFT code often warns that a k-mesh, which is shifted off Γ, lacks the crystal's symmetry. For 107 bulk crystals with that warning, the HSE06 gaps were within 0.1 eV of VASP's. Its effect on the slabs is untested.", "warnings": ["Nothing tests how far the two crystals would react in time, or whether this interface could be grown. Other faces, endings or oxygen contents can give very different values."], "caution": "Some of these results are doubtful; see the notes after them.", "substrate": {"formula": "Sr2ZnN2", "space_group": "I4/mmm", "lattice_lengths_A": [3.841, 3.841, 12.784], "face": "(001)", "cells_in_the_ending": 1, "outer_planes_before_relaxing": "SrN, Zn at 2.0 Å", "on_the_relaxed_bare_face": "each element's outermost atom lies at a depth of 0.0 Å for Sr, 0.2 Å for N and 2.1 Å for Zn", "hse06_gap_eV": 1.62, "r2scan_rvv10_gap_without_spin_orbit_coupling_eV": 1.08, "spin_orbit_coupling_included": true, "bare_ionisation_energy_eV": 2.22, "bare_electron_affinity_eV": 0.6}, "film": {"formula": "BaMg2As2", "space_group": "P-3m1", "lattice_lengths_A": [4.468, 4.468, 7.729], "face": "(0001)", "cells_in_the_ending": 1, "outer_planes_before_relaxing": "Mg, As at 0.8 Å, Ba at 2.9 Å", "on_the_relaxed_bare_face": "each element's outermost atom lies at a depth of 0.0 Å for Mg, 0.6 Å for As and 2.7 Å for Ba", "note": "The lattice lengths are the unstrained crystal's, and the bare levels the strained film's.", "hse06_gap_eV": 1.57, "r2scan_rvv10_gap_without_spin_orbit_coupling_eV": 1.4, "spin_orbit_coupling_included": true, "bare_ionisation_energy_eV": 4.35, "bare_electron_affinity_eV": 2.77}, "fit": "5 cells of BaMg₂As₂(0001) on 6 of Sr₂ZnN₂(001), with [1-100] along [010], in 88.5 Å² and 195 atoms; the film is strained by +3.2% and −0.7% in the plane and −0.6% along its normal", "values": {"valence_offset_eV": 0.35, "conduction_offset_eV": 0.3, "work_of_separation_J_per_m2": 1.41, "shortest_distance_across_A": 2.04, "interface_dipole_eV": 2.47, "alignment": "staggered (type II), with the lower conduction edge in Sr₂ZnN₂ and the higher valence edge in BaMg₂As₂"}, "standard_errors": {}, "definitions": {"valence_offset_eV": "The film's valence edge less the substrate's.", "conduction_offset_eV": "The film's conduction edge less the substrate's.", "work_of_separation_J_per_m2": "The energy to part the interface into two relaxed slabs, with the film still strained.", "shortest_distance_across_A": "The shortest distance between an atom of the substrate and one of the film.", "interface_dipole_eV": "How far joining raises the film's levels against the substrate's, from where a common vacuum level puts them."}, "search": ["the learned potential PET-MAD, with D3's dispersion, relaxed 32 placings, and has a work of separation of 1.40 J/m² for this one", "Sr₂ZnN₂ ends, before relaxing and in one cell of its face, in SrN, Zn at 2.0 Å", "BaMg₂As₂ ends, before relaxing and in one cell of its face, in Mg, As at 0.8 Å, Ba at 2.9 Å"], "other_endings": [], "bonding": "shortest distance across 2.04 Å (Mg–N, the film's atom first); contacts within 1.17 times their covalent radii and 0.7 Å of both atoms' shortest: Mg–N 5.6 per nm² at 2.04–2.12 Å, As–Sr 6.8 per nm² at 3.00–3.33 Å", "structure": {"cell_A": [[-7.682, 0.0, 0.0], [-3.841, -11.524, 0.0], [0.0, 0.0, 60.48]], "symbols": "Sr N Zn N Sr Sr N Zn N Sr Sr N Zn N Sr Sr N Zn N Sr Sr N Zn N Sr Sr N Zn N Sr Sr N Zn N Sr Sr N Zn N Sr Sr N Zn N Sr Sr N Zn N Sr Sr N Zn N Sr Sr N Zn N Sr Sr N Zn N Sr Sr N Zn N Sr Sr N Zn N Sr Sr N Zn N Sr Sr N Zn N Sr Sr N Zn N Sr Sr N Zn N Sr Sr N Zn N Sr Sr N Zn N Sr Sr N Zn N Sr Sr N Zn N Sr Sr N Zn N Sr Mg As Ba As Mg Mg As Ba As Mg Mg As Ba As Mg Mg As Ba As Mg Mg As Ba As Mg Mg As Ba As Mg Mg As Ba As Mg Mg As Ba As Mg Mg As Ba As Mg Mg As Ba As Mg Mg As Ba As Mg Mg As Ba As Mg Mg As Ba As Mg Mg As Ba As Mg Mg As Ba As Mg", "substrate_atoms": 120, "positions_from_the_learned_potential_A": [[-3.84, -3.84, 7.03], [-5.76, -5.76, 7.32], [-5.76, -5.76, 9.14], [-5.76, -5.76, 10.96], [-3.85, -3.84, 11.14], [-5.76, -5.76, 13.49], [-3.84, -3.84, 13.68], [-3.84, -3.84, 15.51], [-3.84, -3.84, 17.34], [-5.76, -5.76, 17.53], [-3.84, -3.84, 19.88], [-5.76, -5.76, 20.08], [-5.76, -5.76, 21.9], [-5.76, -5.76, 23.73], [-3.84, -3.84, 23.92], [-5.76, -5.76, 26.24], [-3.85, -3.85, 26.29], [-7.68, -7.67, 28.27], [-7.72, -7.65, 30.09], [-5.62, -5.76, 30.25], [-7.68, -11.52, 7.03], [-5.76, -1.92, 7.32], [-5.76, -1.92, 9.14], [-5.76, -1.92, 10.96], [-3.85, -0.0, 11.14], [-5.76, -1.92, 13.49], [-3.84, -0.0, 13.68], [-3.84, -0.0, 15.51], [-3.84, -0.0, 17.34], [-5.76, -1.92, 17.53], [-3.84, -0.0, 19.88], [-5.76, -1.92, 20.08], [-5.76, -1.92, 21.9], [-5.76, -1.92, 23.73], [-3.84, -0.0, 23.92], [-5.76, -1.91, 26.25], [-3.84, -0.0, 26.53], [-7.64, -3.84, 28.34], [-7.59, -3.89, 30.18], [-5.75, -2.03, 30.17], [-7.68, -3.84, 7.03], [-9.6, -5.76, 7.32], [-9.6, -5.76, 9.14], [-1.92, -5.76, 10.96], [-7.69, -3.84, 11.14], [-1.92, -5.76, 13.49], [-7.68, -3.84, 13.68], [-7.68, -3.84, 15.51], [-7.68, -3.84, 17.34], [-1.92, -5.76, 17.53], [-7.68, -3.84, 19.88], [-1.92, -5.76, 20.08], [-1.92, -5.76, 21.9], [-1.92, -5.76, 23.73], [-7.68, -3.84, 23.92], [-1.92, -5.76, 26.23], [-7.69, -3.84, 26.53], [-3.85, -7.65, 28.32], [-3.78, -7.58, 30.15], [-1.96, -5.53, 30.06], [-11.52, -11.52, 7.03], [-1.92, -1.92, 7.32], [-1.92, -1.92, 9.14], [-1.92, -1.92, 10.96], [-0.0, -0.0, 11.14], [-1.92, -1.92, 13.49], [-0.0, -0.0, 13.68], [-0.0, -0.0, 15.51], [-0.0, -0.0, 17.34], [-1.92, -1.92, 17.53], [-0.0, -0.0, 19.88], [-1.92, -1.92, 20.08], [-1.92, -1.92, 21.9], [-1.92, -1.92, 23.73], [-0.0, -0.0, 23.92], [-1.92, -1.92, 26.29], [-0.01, -0.0, 26.55], [-3.84, -3.78, 28.08], [-3.81, -3.74, 29.85], [-2.08, -2.03, 30.77], [-3.84, -7.68, 7.03], [-5.76, -9.6, 7.32], [-5.76, -9.6, 9.14], [-5.76, -9.6, 10.96], [-3.85, -7.68, 11.14], [-5.76, -9.6, 13.49], [-3.84, -7.68, 13.68], [-3.84, -7.68, 15.51], [-3.84, -7.68, 17.34], [-5.76, -9.6, 17.53], [-3.84, -7.68, 19.88], [-5.76, -9.6, 20.08], [-5.76, -9.6, 21.9], [-5.76, -9.6, 23.73], [-3.84, -7.68, 23.92], [-5.76, -9.61, 26.3], [-3.84, -7.69, 26.51], [-3.83, -0.01, 28.35], [-7.77, -11.5, 30.18], [-5.79, -9.62, 30.68], [-7.68, -7.68, 7.03], [-9.6, -9.6, 7.32], [-9.6, -9.6, 9.14], [-9.6, -9.6, 10.96], [-7.69, -7.68, 11.14], [-9.6, -9.6, 13.49], [-7.68, -7.68, 13.68], [-7.68, -7.68, 15.51], [-7.68, -7.68, 17.34], [-9.6, -9.6, 17.53], [-7.68, -7.68, 19.88], [-9.6, -9.6, 20.08], [-9.6, -9.6, 21.9], [-9.6, -9.6, 23.73], [-7.68, -7.68, 23.92], [-9.6, -9.61, 26.26], [-7.68, -7.69, 26.46], [-0.08, -0.02, 28.37], [-3.9, -11.49, 30.2], [-9.67, -9.55, 30.07], [-5.95, -6.92, 53.45], [-7.21, -4.62, 52.89], [-4.65, -4.61, 50.72], [-5.92, -6.92, 48.63], [-7.18, -4.61, 47.83], [-5.93, -6.92, 45.94], [-7.2, -4.61, 45.15], [-4.64, -4.61, 43.05], [-5.92, -6.92, 40.94], [-7.18, -4.61, 40.15], [-5.93, -6.92, 38.25], [-7.2, -4.61, 37.46], [-4.56, -4.51, 35.11], [-5.87, -6.74, 33.25], [-7.41, -4.14, 32.24], [-9.79, -9.22, 53.45], [-3.37, -6.92, 52.89], [-8.49, -6.92, 50.72], [-9.76, -9.22, 48.63], [-3.34, -6.92, 47.83], [-9.78, -9.22, 45.94], [-3.36, -6.92, 45.15], [-8.48, -6.92, 43.05], [-9.76, -9.22, 40.94], [-3.34, -6.92, 40.15], [-9.78, -9.22, 38.25], [-3.36, -6.92, 37.46], [-8.43, -6.94, 35.46], [-9.69, -9.39, 33.12], [-3.54, -7.36, 32.22], [-5.95, -2.31, 53.45], [-7.21, -0.01, 52.89], [-4.65, -0.0, 50.72], [-5.92, -2.31, 48.63], [-7.18, -0.0, 47.83], [-5.93, -2.31, 45.94], [-7.2, -0.0, 45.15], [-4.64, -0.0, 43.05], [-5.92, -2.31, 40.94], [-7.18, -0.0, 40.15], [-5.93, -2.31, 38.25], [-7.2, -0.0, 37.46], [-8.48, -11.52, 35.49], [-5.97, -2.06, 33.21], [-7.46, -0.03, 32.27], [-2.11, -0.0, 53.45], [-7.21, -9.23, 52.89], [-4.65, -9.22, 50.72], [-2.08, -0.0, 48.63], [-7.18, -9.22, 47.83], [-2.09, -0.0, 45.94], [-7.2, -9.22, 45.15], [-4.64, -9.22, 43.05], [-2.08, -0.0, 40.94], [-7.18, -9.22, 40.15], [-2.09, -0.0, 38.25], [-7.2, -9.22, 37.46], [-4.68, -9.18, 35.28], [-2.08, -0.0, 33.43], [-8.03, -7.47, 32.08], [-2.11, -4.61, 53.45], [-3.37, -2.31, 52.89], [-0.81, -2.31, 50.72], [-2.08, -4.61, 48.63], [-3.34, -2.31, 47.83], [-2.09, -4.61, 45.94], [-3.36, -2.31, 45.15], [-0.8, -2.31, 43.05], [-2.08, -4.61, 40.94], [-3.34, -2.31, 40.15], [-2.09, -4.61, 38.25], [-3.36, -2.31, 37.46], [-0.82, -2.31, 35.33], [-1.97, -5.17, 33.06], [-8.13, -11.48, 32.17]], "relaxed_positions_A": [[-3.84, -3.84, 7.03], [-5.76, -5.76, 7.32], [-5.76, -5.76, 9.14], [-5.76, -5.76, 10.96], [-3.85, -3.84, 11.14], [-5.76, -5.76, 13.49], [-3.84, -3.84, 13.68], [-3.84, -3.84, 15.51], [-3.84, -3.84, 17.34], [-5.76, -5.76, 17.53], [-3.84, -3.84, 19.88], [-5.76, -5.76, 20.08], [-5.76, -5.76, 21.9], [-5.76, -5.76, 23.73], [-3.84, -3.84, 23.92], [-5.76, -5.75, 26.25], [-3.85, -3.84, 26.28], [-7.67, -7.67, 28.28], [-7.71, -7.66, 30.09], [-5.62, -5.76, 30.27], [-7.68, -11.52, 7.03], [-5.76, -1.92, 7.32], [-5.76, -1.92, 9.14], [-5.76, -1.92, 10.96], [-3.85, -0.0, 11.14], [-5.76, -1.92, 13.49], [-3.84, 0.0, 13.68], [-3.84, 0.0, 15.51], [-3.84, 0.0, 17.34], [-5.76, -1.92, 17.53], [-3.84, 0.0, 19.88], [-5.76, -1.92, 20.08], [-5.76, -1.92, 21.9], [-5.76, -1.92, 23.73], [-3.84, 0.0, 23.92], [-5.76, -1.91, 26.26], [-3.84, 0.0, 26.53], [-7.64, -3.84, 28.33], [-7.59, -3.89, 30.16], [-5.76, -2.03, 30.17], [-7.68, -3.84, 7.03], [-9.6, -5.76, 7.32], [-9.6, -5.76, 9.14], [-1.92, -5.76, 10.96], [-7.69, -3.84, 11.14], [-1.92, -5.76, 13.49], [-7.68, -3.84, 13.68], [-7.68, -3.84, 15.51], [-7.68, -3.84, 17.34], [-1.92, -5.76, 17.53], [-7.68, -3.84, 19.88], [-1.92, -5.76, 20.08], [-1.92, -5.76, 21.9], [-1.92, -5.76, 23.73], [-7.68, -3.84, 23.92], [-1.92, -5.76, 26.24], [-7.69, -3.84, 26.51], [-3.85, -7.65, 28.31], [-3.78, -7.6, 30.14], [-1.96, -5.53, 30.06], [-11.52, -11.52, 7.03], [-1.92, -1.92, 7.32], [-1.92, -1.92, 9.14], [-1.92, -1.92, 10.96], [-0.0, -0.0, 11.14], [-1.92, -1.92, 13.49], [0.0, 0.0, 13.68], [0.0, 0.0, 15.51], [0.0, 0.0, 17.34], [-1.92, -1.92, 17.53], [0.0, 0.0, 19.88], [-1.92, -1.92, 20.08], [-1.92, -1.92, 21.9], [-1.92, -1.92, 23.73], [0.0, 0.0, 23.92], [-1.92, -1.92, 26.3], [-0.01, 0.0, 26.53], [-3.84, -3.78, 28.08], [-3.82, -3.76, 29.84], [-2.07, -2.02, 30.76], [-3.84, -7.68, 7.03], [-5.76, -9.6, 7.32], [-5.76, -9.6, 9.14], [-5.76, -9.6, 10.96], [-3.85, -7.68, 11.14], [-5.76, -9.6, 13.49], [-3.84, -7.68, 13.68], [-3.84, -7.68, 15.51], [-3.84, -7.68, 17.34], [-5.76, -9.6, 17.53], [-3.84, -7.68, 19.88], [-5.76, -9.6, 20.08], [-5.76, -9.6, 21.9], [-5.76, -9.6, 23.73], [-3.84, -7.68, 23.92], [-5.76, -9.61, 26.31], [-3.84, -7.69, 26.5], [-3.83, -0.01, 28.35], [-7.77, -11.51, 30.18], [-5.79, -9.61, 30.69], [-7.68, -7.68, 7.03], [-9.6, -9.6, 7.32], [-9.6, -9.6, 9.14], [-9.6, -9.6, 10.96], [-7.69, -7.68, 11.14], [-9.6, -9.6, 13.49], [-7.68, -7.68, 13.68], [-7.68, -7.68, 15.51], [-7.68, -7.68, 17.34], [-9.6, -9.6, 17.53], [-7.68, -7.68, 19.88], [-9.6, -9.6, 20.08], [-9.6, -9.6, 21.9], [-9.6, -9.6, 23.73], [-7.68, -7.68, 23.92], [-9.61, -9.61, 26.26], [-7.68, -7.68, 26.46], [-0.07, -0.02, 28.37], [-3.88, -11.5, 30.19], [-9.67, -9.55, 30.08], [-5.95, -6.92, 53.46], [-7.21, -4.61, 52.9], [-4.66, -4.61, 50.72], [-5.92, -6.91, 48.63], [-7.19, -4.61, 47.84], [-5.94, -6.91, 45.95], [-7.2, -4.61, 45.15], [-4.64, -4.61, 43.05], [-5.92, -6.91, 40.95], [-7.19, -4.61, 40.15], [-5.94, -6.91, 38.26], [-7.2, -4.61, 37.47], [-4.55, -4.52, 35.13], [-5.87, -6.76, 33.24], [-7.41, -4.13, 32.25], [-9.79, -9.22, 53.46], [-3.37, -6.92, 52.9], [-8.5, -6.91, 50.72], [-9.76, -9.22, 48.63], [-3.35, -6.91, 47.84], [-9.78, -9.22, 45.95], [-3.36, -6.91, 45.15], [-8.48, -6.91, 43.05], [-9.76, -9.22, 40.95], [-3.35, -6.91, 40.15], [-9.78, -9.22, 38.26], [-3.36, -6.91, 37.47], [-8.44, -6.93, 35.5], [-9.69, -9.4, 33.11], [-3.53, -7.35, 32.23], [-5.95, -2.31, 53.46], [-7.21, -0.0, 52.9], [-4.66, 0.0, 50.72], [-5.92, -2.3, 48.63], [-7.19, -0.0, 47.84], [-5.94, -2.3, 45.95], [-7.2, 0.0, 45.15], [-4.64, 0.0, 43.05], [-5.92, -2.3, 40.95], [-7.19, -0.0, 40.15], [-5.94, -2.3, 38.26], [-7.2, 0.0, 37.47], [-8.47, -11.52, 35.52], [-5.96, -2.07, 33.19], [-7.45, -0.03, 32.28], [-2.11, -0.0, 53.46], [-7.21, -9.22, 52.9], [-4.66, -9.22, 50.72], [-2.08, 0.0, 48.63], [-7.19, -9.22, 47.84], [-2.1, 0.0, 45.95], [-7.2, -9.22, 45.15], [-4.64, -9.22, 43.05], [-2.08, 0.0, 40.95], [-7.19, -9.22, 40.15], [-2.1, 0.0, 38.26], [-7.2, -9.22, 37.47], [-4.68, -9.19, 35.31], [-2.07, -0.01, 33.41], [-8.04, -7.46, 32.1], [-2.11, -4.61, 53.46], [-3.37, -2.31, 52.9], [-0.81, -2.3, 50.72], [-2.08, -4.61, 48.63], [-3.35, -2.31, 47.84], [-2.1, -4.61, 45.95], [-3.36, -2.3, 45.15], [-0.8, -2.3, 43.05], [-2.08, -4.61, 40.95], [-3.35, -2.31, 40.15], [-2.1, -4.61, 38.26], [-3.36, -2.3, 37.47], [-0.82, -2.3, 35.35], [-1.97, -5.18, 33.04], [-8.13, -11.5, 32.18]], "largest_force_eV_per_A": 0.066}, "notes_on_the_results": {"warnings": ["Alone, the slab of Sr₂ZnN₂ has states deep in its gap, as a face that isn't fully reconstructed does. Its bare levels, the dipole and the work may therefore be far from a real surface's, and so may the line-up where the crystals hardly bond.", "The joined cell has rearranged, moving an atom of Mg in BaMg₂As₂ by 2.5 Å, and another search could end elsewhere."]}, "run_times": ["structure search with the learned potential PET-MAD and D3 (195 atoms): 419 s on 16 vCPUs (AMD EPYC).", "r²SCAN+rVV10 potentials and edges of a bulk crystal in our DFT code, 2 runs (5 atoms): 4 s each on 16 vCPUs (AMD EPYC).", "HSE06 band edges of a bulk crystal in our DFT code, 2 runs (5 atoms): 6 s each on 16 vCPUs (AMD EPYC).", "r²SCAN+rVV10 relaxation of a slab in our DFT code, 3 runs (75 to 195 atoms): 30 to 705 s each on 16 vCPUs (AMD EPYC).", "r²SCAN+rVV10 single point of a slab in our DFT code, 3 runs (75 to 195 atoms): 48 to 581 s each on 16 vCPUs (AMD EPYC, Intel Xeon)."]}